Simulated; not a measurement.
{"formula": "SrLa3VO8", "space_group": "Cmcm", "property": "band gap", "method": {"name": "HSE06, without phonons or spin–orbit coupling, but for the values that name the coupling", "program": "dft"}, "notes": ["Coordinates of k are in the reciprocal axes of the conventional cell."], "structure": {"cell": {"a": 5.924, "b": 18.389, "c": 7.742}, "sites": [["Sr", "4c", 0, 0.218, 0.25], ["La", "4c", 0, 0.0147, 0.25], ["La", "8f", 0, 0.3978, 0.5156], ["V", "4c", 0, 0.8038, 0.25], ["O", "8e", 0.2565, 0, 0], ["O", "8f", 0, 0.2499, 0.5714], ["O", "8g", 0.2446, 0.8557, 0.25], ["O", "8g", 0.25, 0.617, 0.25]], "relaxed_in": "r²SCAN", "starting_structure": "a guess, made by putting other elements into another crystal's structure, and relaxing or resizing it with learned potentials"}, "values": {"band_gap_eV": 4.06, "gap_type": "direct", "valence_top_at": "zone-boundary point k = (0, 1, 0)", "conduction_bottom_at": "zone-boundary point k = (0, 1, 0)", "least_direct_gap_eV": 4.06, "band_gap_with_spin_orbit_eV": 4.05}, "ground_state": {"method": "r²SCAN", "program": "dft", "energy_above_hull_meV_per_atom": 0, "band_gap_eV": 2.93, "magnetic_order": "none"}, "notes_on_the_results": {"notes": ["The conduction bands are as low at Γ, to within 0.01 eV.", "The gap with spin–orbit coupling is HSE06's, less the 0.01 eV that the coupling takes from the gap in r²SCAN on this structure."], "on_the_method": {"known_error": "In our tests on 35 oxides of early transition metals to which it gave over 4 eV, HSE06's gap was always wider than the measured one, mostly an edge of absorption, by 1.0 eV on average."}}, "run_times": {"this_property": ["HSE06 single point with band energies (26 atoms, 36 k-points, bands at 5 k-points): 42 s on 16 vCPUs (AMD EPYC).", "r²SCAN+SOC single point with band energies (26 atoms, 24 k-points, with a search for the band edges over many further k-points): 29 s on 16 vCPUs (AMD EPYC).", "Together these used 19 vCPU-minutes.", "Of these, the runs added for a study of the band edges with spin–orbit coupling (methods run: r²SCAN+SOC) used 7.7 vCPU-minutes.", "A calculation may also rest on runs that weren't added for it."]}}